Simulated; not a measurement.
{"material": "Fd-3m Si(110) on F-43m ZnSe(110)", "family": "junctions of semiconductors and insulators", "design": {"substrate": "ZnSe", "film": "Si", "fit": 1}, "method": "One abrupt interface between two stoichiometric slabs in vacuum, at 0 K, with the film strained to the substrate. Indices are on the axes of each space group's standard setting. Each crystal was relaxed beforehand in r²SCAN+rVV10 in VASP. The learned potential PET-MAD ranked its faces and endings, and with D3 chose the arrangement, and but for magnetic metals and some other magnets set the film's thinning and inner displacements and each slab's far face, which DFT holds as they are. r²SCAN+rVV10 in our DFT code (PAW, 480 eV, dipole correction) relaxed up to 6 Å on each side of the interface, and the same atoms of each slab alone, for up to three pairs of endings. The values are those of the pair with the highest work of separation less the cost of its two cuts, which is the potential's less what the bare slabs gain in DFT. Band edges are those of the unstrained bulk crystals in HSE06, plus any spin–orbit shift from r²SCAN in VASP, lined up by the atoms' potentials in each slab's middle, and followed to the interface along any field there.", "check_against_measurements": {"summary": "The valence offsets were compared with published measurements on 103 pairs, whatever face was measured, and the conduction offsets on 40, many of them derived from measured gaps. They were 0.91 and 0.93 eV off (root mean square). Half of the valence offsets were within 0.38 eV, but 19 missed by over 1 eV, and the worst by 3.9 eV. Sorted afterwards, those with a face that is said to be made neutral by a partly filled plane, or with a warning of a field, did no better than predicting no change, and those with a gap of over 6 eV were about 1.2 eV off. The work and the dipole are unchecked. About a fifth of the library was added after this comparison: most of its magnets, ordered alloys and semimetals, every crystal of over 24 atoms, and those with Pr, Nd or a noble gas.", "properties": {"valence offset": {"bar": "missed, with a mean error in a change of 0.92 eV, against a bar of 0.35 and 1.76 for predicting no change", "least_change_taken_as_resolved": "0.95 eV"}, "conduction offset": {"bar": "missed, with a mean error in a change of 0.70 eV, against a bar of 0.35 and 1.42 for predicting no change", "least_change_taken_as_resolved": "0.95 eV"}}}, "known_limit": "Our DFT code often warns that a k-mesh, which is shifted off Γ, lacks the crystal's symmetry. For 107 bulk crystals with that warning, the HSE06 gaps were within 0.1 eV of VASP's. Its effect on the slabs is untested.", "warnings": ["Nothing tests how far the two crystals would react in time, or whether this interface could be grown. Other faces, endings or oxygen contents can give very different values."], "substrate": {"formula": "ZnSe", "space_group": "F-43m", "lattice_lengths_A": [5.645, 5.645, 5.645], "face": "(110)", "cells_in_the_ending": 1, "outer_planes_before_relaxing": "ZnSe, ZnSe at 2.0 Å", "on_the_relaxed_bare_face": "each element's outermost atom lies at a depth of 0.0 Å for Se and 0.6 Å for Zn", "hse06_gap_eV": 2.34, "r2scan_rvv10_gap_without_spin_orbit_coupling_eV": 1.87, "spin_orbit_coupling_included": true, "bare_ionisation_energy_eV": 6.18, "bare_electron_affinity_eV": 3.84}, "film": {"formula": "Si", "space_group": "Fd-3m", "lattice_lengths_A": [5.431, 5.431, 5.431], "face": "(110)", "cells_in_the_ending": 1, "outer_planes_before_relaxing": "Si₂, Si₂ at 1.9 Å", "note": "The lattice lengths are the unstrained crystal's, and the bare levels the strained film's.", "hse06_gap_eV": 1.12, "r2scan_rvv10_gap_without_spin_orbit_coupling_eV": 0.72, "spin_orbit_coupling_included": false, "bare_ionisation_energy_eV": 5.77, "bare_electron_affinity_eV": 4.66}, "fit": "1 cell of Si(110) on 1 of ZnSe(110), with [1-10] along [1-10], in 22.5 Å² and 46 atoms; the film is strained by +3.9% and +3.9% in the plane and −1.8% along its normal", "values": {"valence_offset_eV": 0.74, "conduction_offset_eV": -0.49, "work_of_separation_J_per_m2": 1.82, "shortest_distance_across_A": 2.36, "interface_dipole_eV": 0.34, "alignment": "straddling (type I), with the lower conduction edge in Si and the higher valence edge in Si"}, "standard_errors": {}, "definitions": {"valence_offset_eV": "The film's valence edge less the substrate's.", "conduction_offset_eV": "The film's conduction edge less the substrate's.", "work_of_separation_J_per_m2": "The energy to part the interface into two relaxed slabs, with the film still strained.", "shortest_distance_across_A": "The shortest distance between an atom of the substrate and one of the film.", "interface_dipole_eV": "How far joining raises the film's levels against the substrate's, from where a common vacuum level puts them."}, "search": ["the learned potential PET-MAD, with D3's dispersion, relaxed 32 placings, and has a work of separation of 1.88 J/m² for this one", "ZnSe ends, before relaxing and in one cell of its face, in ZnSe, ZnSe at 2.0 Å", "Si ends, before relaxing and in one cell of its face, in Si₂, Si₂ at 1.9 Å", "the far face of Si, away from the interface, is capped with hydrogen, which the count of atoms includes"], "other_endings": [], "bonding": "shortest distance across 2.36 Å (Si–Zn, the film's atom first); contacts within 1.17 times their covalent radii and 0.7 Å of both atoms' shortest: Si–Zn 4.4 per nm² at 2.36 Å, Si–Se 4.4 per nm² at 2.39 Å", "structure": {"cell_A": [[3.991, 0.0, 0.0], [0.0, 5.645, 0.0], [0.0, 0.0, 56.0]], "symbols": "Zn Se Zn Se Zn Se Zn Se Zn Se Zn Se Zn Se Zn Se Zn Se Zn Se Si Si Si Si Si Si Si Si Si Si Si Si Si Si Si Si Si Si Si Si Si Si Si Si H H", "substrate_atoms": 20, "positions_from_the_learned_potential_A": [[1.99, 3.24, 7.63], [3.99, 4.36, 6.99], [0.0, 5.63, 9.06], [2.0, 1.41, 9.16], [2.0, 2.83, 11.16], [0.0, 4.25, 11.12], [0.0, 0.0, 13.13], [2.0, 1.41, 13.13], [2.0, 2.82, 15.13], [0.0, 4.23, 15.13], [0.0, 0.0, 17.12], [2.0, 1.41, 17.12], [2.0, 2.82, 19.12], [0.0, 4.23, 19.12], [0.0, 0.01, 21.09], [2.0, 1.41, 21.13], [2.0, 2.84, 23.1], [3.99, 4.25, 23.08], [3.99, 5.46, 25.23], [1.99, 1.36, 25.11], [3.99, 5.39, 47.73], [1.99, 1.06, 47.73], [1.99, 2.55, 45.9], [3.98, 3.9, 45.9], [3.98, 5.36, 44.02], [1.99, 1.09, 44.02], [1.98, 2.53, 42.14], [3.98, 3.91, 42.14], [3.98, 5.35, 40.25], [1.98, 1.09, 40.26], [1.98, 2.53, 38.37], [3.98, 3.91, 38.37], [3.98, 5.35, 36.48], [1.98, 1.09, 36.48], [1.98, 2.53, 34.6], [3.98, 3.91, 34.6], [3.98, 5.35, 32.71], [1.98, 1.09, 32.71], [1.99, 2.53, 30.82], [3.98, 3.91, 30.84], [3.98, 5.35, 28.96], [1.99, 1.07, 28.93], [1.99, 2.62, 27.13], [3.99, 3.96, 27.06], [3.99, 4.61, 49.0], [1.99, 1.84, 49.01]], "relaxed_positions_A": [[1.99, 3.24, 7.63], [3.99, 4.36, 6.99], [0.0, 5.63, 9.06], [2.0, 1.41, 9.16], [2.0, 2.83, 11.16], [0.0, 4.25, 11.12], [0.0, 0.0, 13.13], [2.0, 1.41, 13.13], [2.0, 2.82, 15.13], [0.0, 4.23, 15.13], [0.0, 0.0, 17.12], [2.0, 1.41, 17.12], [2.0, 2.82, 19.12], [0.0, 4.23, 19.12], [-0.0, 0.01, 21.1], [1.99, 1.42, 21.12], [1.99, 2.85, 23.11], [3.99, 4.25, 23.08], [3.99, 5.45, 25.23], [1.99, 1.36, 25.11], [4.0, 5.4, 47.76], [2.0, 1.07, 47.75], [2.0, 2.56, 45.92], [3.99, 3.91, 45.93], [3.99, 5.37, 44.05], [1.99, 1.1, 44.05], [1.99, 2.54, 42.17], [3.98, 3.92, 42.17], [3.98, 5.36, 40.28], [1.99, 1.09, 40.28], [1.99, 2.54, 38.4], [3.98, 3.92, 38.4], [3.98, 5.36, 36.51], [1.99, 1.09, 36.51], [1.99, 2.54, 34.62], [3.98, 3.92, 34.62], [3.98, 5.36, 32.74], [1.99, 1.09, 32.74], [1.99, 2.54, 30.83], [3.98, 3.92, 30.85], [3.98, 5.35, 28.97], [1.99, 1.07, 28.94], [1.99, 2.62, 27.14], [3.98, 3.95, 27.06], [4.0, 4.62, 49.03], [2.0, 1.85, 49.03]], "largest_force_eV_per_A": 0.013}, "run_times": ["structure search with the learned potential PET-MAD and D3 (46 atoms): 142 s on 16 vCPUs (AMD EPYC).", "r²SCAN+rVV10 potentials and edges of a bulk crystal in our DFT code, 2 runs (2 atoms): 5 s each on 16 vCPUs (Intel Xeon).", "HSE06 band edges of a bulk crystal in our DFT code, 2 runs (2 atoms): 6 s each on 16 vCPUs (AMD EPYC, Intel Xeon).", "r²SCAN+rVV10 relaxation of a slab in our DFT code, 3 runs (20 to 46 atoms): 17 to 54 s each on 16 vCPUs (AMD EPYC).", "r²SCAN+rVV10 single point of a slab in our DFT code, 3 runs (20 to 46 atoms): 9 to 31 s each on 16 vCPUs (AMD EPYC)."]}